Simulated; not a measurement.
{"material": "P-6m2 WN(0001) on P2/c ScNbO₄(110)", "family": "metals on semiconductors and insulators", "design": {"substrate": "ScNbO4", "film": "WN", "fit": 1}, "method": "One abrupt interface between two stoichiometric slabs in vacuum, at 0 K, with the film strained to the substrate. Indices are on the axes of each space group's standard setting. Each crystal was relaxed beforehand in r²SCAN+rVV10 in VASP. The learned potential PET-MAD ranked its faces and endings, and with D3 chose the arrangement, and but for magnetic metals and some other magnets set the film's thinning and inner displacements and each slab's far face, which DFT holds as they are. r²SCAN+rVV10 in our DFT code (PAW, 480 eV, dipole correction) relaxed up to 6 Å on each side of the interface, and the same atoms of each slab alone, for up to three pairs of endings. The values are those of the pair with the highest work of separation less the cost of its two cuts, which is the potential's less what the bare slabs gain in DFT. Band edges are those of the unstrained bulk crystals in HSE06, plus any spin–orbit shift from r²SCAN in VASP, lined up by the atoms' potentials in each slab's middle, and followed to the interface along any field there.", "check_against_measurements": {"summary": "The barriers were compared with published measurements on 249 pairs, whatever face was measured and with a pair's two barriers related by its measured gap, and were 0.45 eV off for electrons and 0.53 for holes (root mean square), with the largest misses on wide gaps. Their differences between two substrates under one metal beat predicting none, though for electrons only narrowly without the gaps of over 5 eV, but those between two metals on one substrate didn't: they were 0.44 eV off against 0.38, though 70% of those measured at 0.2 eV or more had the right sign. The works were compared with those of 62 pairs, mostly from liquid drops on ceramics or glass and then raised by 28% (the median by which the solid metals' calculated surface energies exceed their liquids' measured surface tensions), and were 0.76 J/m² too high on average, most of all on nitrides, SiC and diamond, and their differences were worse than predicting none (1.04 against 0.54 J/m²). The dipole is unchecked. Where two metals' barriers were calculated to differ by 0.65 eV or more, the measured difference was typically a third of that, so a ranking of metals is the calculation's, and may not hold in real contacts. The 25 electron barriers that were calculated at 0.6 eV or less, with 1.5 eV or more for holes, were 0.5 eV too low on average. About a fifth of the library was added after this comparison: most of its magnets, ordered alloys and semimetals, every crystal of over 24 atoms, and those with Pr, Nd or a noble gas. Eleven electron barriers with those metals, seven of them Cr's, were then 0.77 eV off, or 0.43 without Cr on BN, which was 2.2 eV too low. Three more were stopped unfinished.", "properties": {"electron barrier": {"bar": "missed, with an error in a change of substrate of 0.63 eV, against a bar of 0.40 and 1.31 for predicting no change", "least_change_taken_as_resolved": "0.65 eV"}, "hole barrier": {"bar": "missed, with an error in a change of substrate of 0.80 eV, against a bar of 0.40 and 1.71 for predicting no change", "least_change_taken_as_resolved": "0.8 eV"}}, "failed": {"a barrier's change between two metals on one substrate": "an error of 0.44 eV, against a bar of 0.40 and 0.38 for predicting no change", "work of separation": "an error in a change of 1.04 J/m², against a bar of 0.45 and 0.54 for predicting no change"}}, "known_limit": "Against measurements of liquid metals on crystals with a gap, this method's works of separation did worse than predicting no change. They are those of ideal, clean faces, and can be many times the measured ones, above all on diamond, SiC and nitrides.", "warnings": ["Nothing tests how far the two crystals would react in time, or whether this interface could be grown. Other faces, endings or oxygen contents can give very different values."], "caution": "Some of these results are doubtful; see the notes after them.", "substrate": {"formula": "ScNbO4", "space_group": "P2/c", "lattice_lengths_A": [4.818, 5.673, 5.089], "face": "(110)", "cells_in_the_ending": 1, "outer_planes_before_relaxing": "ScNbO₂, O₂ at 0.8 Å, O₂ at 2.0 Å, ScNbO₂ at 2.7 Å", "on_the_relaxed_bare_face": "each element's outermost atom lies at a depth of 0.0 Å for O, 0.6 Å for Sc and 0.7 Å for Nb", "hse06_gap_eV": 5.14, "r2scan_rvv10_gap_without_spin_orbit_coupling_eV": 4.0, "spin_orbit_coupling_included": true, "bare_ionisation_energy_eV": 8.0, "bare_electron_affinity_eV": 2.87}, "film": {"formula": "WN", "space_group": "P-6m2", "lattice_lengths_A": [2.845, 2.845, 2.888], "face": "(0001)", "cells_in_the_ending": 1, "outer_planes_before_relaxing": "W, N at 1.4 Å, W at 2.9 Å", "on_the_relaxed_bare_face": "each element's outermost atom lies at a depth of 0.0 Å for W and 1.4 Å for N", "note": "The lattice lengths are the unstrained crystal's, and the bare levels the strained film's.", "bare_work_function_eV": 5.34}, "fit": "11 cells of WN(0001) on 2 of ScNbO₄(110), with [41-50] along [1-10], in 75.7 Å² and 208 atoms; the film is strained by +1.1% and −2.8% in the plane and +0.8% along its normal", "values": {"electron_barrier_eV": 0.78, "hole_barrier_eV": 4.36, "work_of_separation_J_per_m2": 2.25, "shortest_distance_across_A": 1.95, "interface_dipole_eV": 1.69}, "standard_errors": {}, "definitions": {"electron_barrier_eV": "The substrate's conduction edge less the Fermi level.", "hole_barrier_eV": "The Fermi level less the substrate's valence edge.", "work_of_separation_J_per_m2": "The energy to part the interface into two relaxed slabs, with the film still strained.", "shortest_distance_across_A": "The shortest distance between an atom of the substrate and one of the film.", "interface_dipole_eV": "How far joining raises the film's levels against the substrate's, from where a common vacuum level puts them."}, "search": ["the learned potential PET-MAD, with D3's dispersion, relaxed 32 placings of 2 pairs of endings, and has a work of separation of 2.23 J/m² for this one", "ScNbO₄ ends, before relaxing and in one cell of its face, in ScNbO₂, O₂ at 0.8 Å, O₂ at 2.0 Å, ScNbO₂ at 2.7 Å", "WN ends, before relaxing and in one cell of its face, in W, N at 1.4 Å, W at 2.9 Å"], "other_endings": ["in the same DFT with WN ending in N, W at 1.4 Å, N at 2.9 Å, which ranks 1.15 J/m² behind: electron barrier 2.83 eV, hole barrier 2.31 eV, dipole +1.48 eV and work of separation 1.08 J/m², with a bare work function of 7.18 eV for WN and N–O nearest across (its joined cell's furthest atom, of O, moved 0.63 Å)"], "bonding": "shortest distance across 1.95 Å (W–O, the film's atom first); contacts within 1.17 times their covalent radii and 0.7 Å of both atoms' shortest: W–O 14.5 per nm² at 1.95–2.26 Å, W–Nb 4.0 per nm² at 2.57–2.86 Å, W–Sc 1.3 per nm² at 2.75 Å", "structure": {"cell_A": [[-0.096, 7.442, 0.0], [-10.178, 0.0, 0.0], [0.0, 0.0, 43.2]], "symbols": "O O Sc Nb O O O O Nb Sc O O O O Sc Nb O O O O Nb Sc O O O O Sc Nb O O O O Nb Sc O O O O Sc Nb O O O O Nb Sc O O O O Sc Nb O O O O Nb Sc O O O O Sc Nb O O O O Nb Sc O O O O Sc Nb O O O O Nb Sc O O O O Sc Nb O O O O Nb Sc O O O O Sc Nb O O O O Nb Sc O O O O Sc Nb O O O O Nb Sc O O N W N W N W N W N W N W N W N W N W N W N W N W N W N W N W N W N W N W N W N W N W N W N W N W N W N W N W N W N W N W N W N W N W N W N W N W N W N W N W N W N W N W N W N W", "substrate_atoms": 120, "positions_from_the_learned_potential_A": [[-0.77, 4.29, 6.92], [-1.26, 0.84, 6.86], [-1.01, 6.29, 7.5], [-1.27, 2.58, 7.6], [-2.99, 2.98, 7.99], [-4.33, 6.88, 8.1], [-0.38, 2.3, 9.24], [-1.99, 5.98, 9.23], [-3.66, 6.91, 9.81], [-3.69, 3.16, 9.86], [-2.83, 1.18, 10.06], [-4.59, 4.99, 10.1], [-0.2, 7.29, 10.89], [-1.94, 3.67, 10.94], [-1.11, 1.62, 11.16], [-1.12, 5.34, 11.16], [-2.72, 6.35, 11.67], [-4.48, 2.64, 11.79], [-0.35, 5.28, 12.88], [-2.07, 1.58, 12.97], [-3.67, 2.6, 13.49], [-3.72, 6.32, 13.49], [-2.9, 4.3, 13.71], [-4.61, 0.67, 13.74], [-0.19, 2.95, 14.58], [-2.0, 6.76, 14.61], [-1.18, 4.74, 14.83], [-1.13, 1.01, 14.84], [-2.73, 2.04, 15.35], [-4.54, 5.78, 15.44], [-0.35, 0.96, 16.55], [-2.16, 4.7, 16.64], [-3.77, 5.72, 17.16], [-3.72, 2.0, 17.16], [-3.0, 7.42, 17.38], [-4.71, 3.79, 17.41], [-0.29, 6.06, 18.25], [-2.0, 2.43, 18.28], [-1.18, 0.42, 18.5], [-1.22, 4.13, 18.51], [-2.83, 5.16, 19.02], [-4.54, 1.45, 19.12], [-0.43, 4.03, 20.24], [-2.21, 0.31, 20.26], [-3.8, 1.47, 20.82], [-3.93, 5.16, 20.78], [-2.99, 3.14, 21.03], [-4.82, 6.99, 21.31], [-0.09, 1.72, 22.1], [-2.14, 5.48, 21.93], [-1.22, 3.48, 22.14], [-1.36, 7.17, 21.93], [-2.63, 1.02, 22.58], [-4.69, 4.67, 22.65], [-0.77, 6.98, 23.77], [-1.87, 3.48, 24.23], [-3.61, 4.21, 24.22], [-3.85, 0.77, 24.18], [-3.18, 6.17, 24.51], [-4.79, 2.65, 24.4], [-5.86, 4.29, 6.92], [-6.35, 0.84, 6.86], [-6.1, 6.29, 7.5], [-6.36, 2.58, 7.6], [-8.08, 2.98, 7.99], [-9.42, 6.88, 8.1], [-5.47, 2.3, 9.24], [-7.08, 5.98, 9.23], [-8.75, 6.91, 9.81], [-8.78, 3.16, 9.86], [-7.92, 1.18, 10.06], [-9.68, 4.99, 10.1], [-5.28, 7.29, 10.89], [-7.03, 3.67, 10.94], [-6.2, 1.62, 11.16], [-6.21, 5.34, 11.16], [-7.81, 6.35, 11.67], [-9.57, 2.64, 11.79], [-5.44, 5.28, 12.88], [-7.16, 1.58, 12.97], [-8.76, 2.6, 13.49], [-8.81, 6.32, 13.49], [-7.99, 4.3, 13.71], [-9.7, 0.67, 13.74], [-5.28, 2.95, 14.58], [-7.09, 6.76, 14.61], [-6.26, 4.74, 14.83], [-6.22, 1.01, 14.84], [-7.82, 2.04, 15.35], [-9.63, 5.78, 15.44], [-5.44, 0.96, 16.55], [-7.25, 4.7, 16.64], [-8.86, 5.72, 17.16], [-8.81, 2.0, 17.16], [-8.08, 7.42, 17.38], [-9.8, 3.79, 17.41], [-5.37, 6.06, 18.25], [-7.09, 2.43, 18.28], [-6.26, 0.42, 18.5], [-6.31, 4.13, 18.51], [-7.92, 5.16, 19.02], [-9.63, 1.45, 19.12], [-5.59, 4.08, 20.26], [-7.2, 0.41, 20.38], [-8.72, 1.5, 20.75], [-8.89, 5.1, 20.8], [-8.0, 3.2, 20.99], [-9.82, 6.95, 21.1], [-5.29, 1.8, 22.0], [-7.3, 5.69, 22.1], [-6.32, 3.58, 22.35], [-6.43, 7.36, 22.4], [-7.71, 1.3, 22.69], [-9.72, 4.47, 22.73], [-5.82, 7.4, 24.23], [-6.91, 4.34, 24.38], [-8.67, 5.05, 24.24], [-9.36, 1.06, 23.94], [-8.36, 6.9, 24.39], [-9.11, 2.65, 25.24], [-4.48, 1.19, 36.34], [-4.79, 2.79, 35.2], [-4.44, 1.23, 33.66], [-4.75, 2.83, 32.29], [-4.44, 1.24, 30.86], [-4.75, 2.83, 29.38], [-4.48, 1.22, 28.02], [-4.76, 2.73, 26.42], [-2.7, 6.6, 36.34], [-2.91, 0.76, 35.2], [-2.66, 6.64, 33.66], [-2.87, 0.8, 32.29], [-2.66, 6.64, 30.87], [-2.9, 0.79, 29.44], [-2.66, 6.63, 28.11], [-2.76, 0.83, 26.72], [-3.59, 3.89, 36.34], [-3.9, 5.5, 35.2], [-3.55, 3.94, 33.66], [-3.86, 5.53, 32.29], [-3.55, 3.94, 30.85], [-3.89, 5.51, 29.38], [-3.54, 3.94, 27.94], [-3.82, 5.62, 26.46], [-10.11, 7.28, 36.34], [-0.15, 1.44, 35.2], [-10.07, 7.32, 33.66], [-0.11, 1.47, 32.29], [-10.05, 7.32, 30.87], [-0.08, 1.46, 29.44], [-10.04, 7.32, 28.08], [-0.12, 1.5, 26.64], [-0.83, 4.57, 36.34], [-1.13, 6.17, 35.2], [-0.78, 4.61, 33.66], [-1.09, 6.21, 32.29], [-0.77, 4.62, 30.86], [-1.08, 6.19, 29.36], [-0.79, 4.6, 28.07], [-1.36, 6.51, 25.57], [-1.72, 1.86, 36.34], [-2.02, 3.47, 35.2], [-1.67, 1.91, 33.66], [-1.98, 3.5, 32.29], [-1.67, 1.91, 30.85], [-1.99, 3.52, 29.41], [-1.64, 1.97, 28.09], [-1.94, 3.52, 26.47], [-7.25, 0.51, 36.34], [-7.56, 2.11, 35.2], [-7.21, 0.55, 33.66], [-7.52, 2.15, 32.29], [-7.19, 0.56, 30.84], [-7.49, 2.14, 29.41], [-7.19, 0.52, 27.93], [-7.57, 2.14, 26.62], [-8.24, 5.25, 36.34], [-8.54, 6.85, 35.2], [-8.19, 5.29, 33.66], [-8.5, 6.89, 32.29], [-8.17, 5.3, 30.84], [-8.49, 6.88, 29.4], [-8.19, 5.3, 27.95], [-8.58, 6.86, 26.46], [-9.13, 2.54, 36.34], [-9.43, 4.14, 35.2], [-9.08, 2.58, 33.66], [-9.4, 4.18, 32.29], [-9.06, 2.59, 30.86], [-9.4, 4.18, 29.43], [-9.06, 2.58, 28.1], [-9.48, 4.2, 26.58], [-5.47, 5.92, 36.34], [-5.68, 0.08, 35.2], [-5.43, 5.97, 33.66], [-5.64, 0.12, 32.29], [-5.42, 5.97, 30.84], [-5.65, 0.09, 29.37], [-5.44, 5.95, 27.88], [-5.73, 0.07, 26.4], [-6.36, 3.22, 36.34], [-6.67, 4.82, 35.2], [-6.32, 3.26, 33.66], [-6.63, 4.86, 32.29], [-6.31, 3.27, 30.83], [-6.62, 4.86, 29.35], [-6.28, 3.25, 27.91], [-6.65, 4.76, 26.4]], "relaxed_positions_A": [[-0.77, 4.29, 6.92], [-1.26, 0.84, 6.86], [-1.01, 6.29, 7.5], [-1.27, 2.58, 7.6], [-2.99, 2.98, 7.99], [-4.33, 6.88, 8.1], [-0.38, 2.3, 9.24], [-1.99, 5.98, 9.23], [-3.66, 6.91, 9.81], [-3.69, 3.16, 9.86], [-2.83, 1.18, 10.06], [-4.59, 4.99, 10.1], [-0.2, 7.29, 10.89], [-1.94, 3.67, 10.94], [-1.11, 1.62, 11.16], [-1.12, 5.34, 11.16], [-2.72, 6.35, 11.67], [-4.48, 2.64, 11.79], [-0.35, 5.28, 12.88], [-2.07, 1.58, 12.97], [-3.67, 2.6, 13.49], [-3.72, 6.32, 13.49], [-2.9, 4.3, 13.71], [-4.61, 0.67, 13.74], [-0.19, 2.95, 14.58], [-2.0, 6.76, 14.61], [-1.18, 4.74, 14.83], [-1.13, 1.01, 14.84], [-2.73, 2.04, 15.35], [-4.54, 5.78, 15.44], [-0.35, 0.96, 16.55], [-2.16, 4.7, 16.64], [-3.77, 5.72, 17.16], [-3.72, 2.0, 17.16], [-3.0, 7.42, 17.38], [-4.71, 3.79, 17.41], [-0.29, 6.06, 18.25], [-2.0, 2.43, 18.28], [-1.18, 0.42, 18.5], [-1.22, 4.13, 18.51], [-2.83, 5.16, 19.02], [-4.54, 1.45, 19.12], [-0.43, 4.02, 20.22], [-2.2, 0.31, 20.24], [-3.8, 1.46, 20.84], [-3.92, 5.14, 20.82], [-2.99, 3.13, 21.02], [-4.77, 6.98, 21.31], [-0.07, 1.71, 22.1], [-2.12, 5.47, 21.92], [-1.24, 3.47, 22.19], [-1.35, 7.16, 21.92], [-2.61, 1.02, 22.57], [-4.7, 4.65, 22.66], [-0.73, 6.96, 23.75], [-1.88, 3.45, 24.26], [-3.63, 4.18, 24.28], [-3.81, 0.73, 24.19], [-3.17, 6.18, 24.46], [-4.84, 2.61, 24.38], [-5.86, 4.29, 6.92], [-6.35, 0.84, 6.86], [-6.1, 6.29, 7.5], [-6.36, 2.58, 7.6], [-8.08, 2.98, 7.99], [-9.42, 6.88, 8.1], [-5.47, 2.3, 9.24], [-7.08, 5.98, 9.23], [-8.75, 6.91, 9.81], [-8.78, 3.16, 9.86], [-7.92, 1.18, 10.06], [-9.68, 4.99, 10.1], [-5.28, 7.29, 10.89], [-7.03, 3.67, 10.94], [-6.2, 1.62, 11.16], [-6.21, 5.34, 11.16], [-7.81, 6.35, 11.67], [-9.57, 2.64, 11.79], [-5.44, 5.28, 12.88], [-7.16, 1.58, 12.97], [-8.76, 2.6, 13.49], [-8.81, 6.32, 13.49], [-7.99, 4.3, 13.71], [-9.7, 0.67, 13.74], [-5.28, 2.95, 14.58], [-7.09, 6.76, 14.61], [-6.26, 4.74, 14.83], [-6.22, 1.01, 14.84], [-7.82, 2.04, 15.35], [-9.63, 5.78, 15.44], [-5.44, 0.96, 16.55], [-7.25, 4.7, 16.64], [-8.86, 5.72, 17.16], [-8.81, 2.0, 17.16], [-8.08, 7.42, 17.38], [-9.8, 3.79, 17.41], [-5.37, 6.06, 18.25], [-7.09, 2.43, 18.28], [-6.26, 0.42, 18.5], [-6.31, 4.13, 18.51], [-7.92, 5.16, 19.02], [-9.63, 1.45, 19.12], [-5.58, 4.08, 20.22], [-7.19, 0.41, 20.36], [-8.71, 1.49, 20.76], [-8.88, 5.09, 20.84], [-7.99, 3.18, 21.01], [-9.81, 6.94, 21.07], [-5.3, 1.79, 21.98], [-7.29, 5.68, 22.08], [-6.32, 3.57, 22.46], [-6.4, 7.33, 22.41], [-7.71, 1.25, 22.69], [-9.75, 4.46, 22.73], [-5.82, 7.36, 24.24], [-6.92, 4.38, 24.38], [-8.72, 5.07, 24.27], [-9.34, 1.07, 23.94], [-8.35, 6.91, 24.43], [-9.14, 2.6, 25.26], [-4.49, 1.18, 36.37], [-4.79, 2.78, 35.23], [-4.44, 1.22, 33.7], [-4.75, 2.82, 32.32], [-4.46, 1.23, 30.89], [-4.76, 2.83, 29.4], [-4.5, 1.21, 28.01], [-4.78, 2.72, 26.42], [-2.71, 6.59, 36.37], [-2.92, 0.75, 35.23], [-2.66, 6.64, 33.7], [-2.88, 0.79, 32.32], [-2.69, 6.64, 30.89], [-2.92, 0.78, 29.48], [-2.68, 6.64, 28.14], [-2.76, 0.81, 26.73], [-3.6, 3.89, 36.37], [-3.9, 5.49, 35.23], [-3.55, 3.93, 33.7], [-3.86, 5.53, 32.32], [-3.57, 3.94, 30.89], [-3.91, 5.5, 29.39], [-3.55, 3.94, 27.95], [-3.81, 5.61, 26.46], [-10.12, 7.27, 36.37], [-0.15, 1.43, 35.23], [-10.07, 7.31, 33.7], [-0.11, 1.47, 32.32], [-10.06, 7.33, 30.89], [-0.1, 1.47, 29.46], [-10.05, 7.33, 28.12], [-0.14, 1.45, 26.67], [-0.83, 4.56, 36.37], [-1.14, 6.17, 35.23], [-0.79, 4.61, 33.7], [-1.1, 6.2, 32.32], [-0.78, 4.62, 30.88], [-1.11, 6.2, 29.4], [-0.82, 4.62, 28.09], [-1.38, 6.54, 25.54], [-1.72, 1.86, 36.37], [-2.03, 3.46, 35.23], [-1.68, 1.9, 33.7], [-1.99, 3.5, 32.32], [-1.68, 1.91, 30.87], [-2.01, 3.52, 29.44], [-1.67, 1.98, 28.07], [-1.96, 3.57, 26.51], [-7.25, 0.5, 36.37], [-7.56, 2.11, 35.23], [-7.21, 0.55, 33.7], [-7.52, 2.14, 32.32], [-7.19, 0.55, 30.88], [-7.51, 2.13, 29.44], [-7.19, 0.5, 27.93], [-7.59, 2.13, 26.65], [-8.24, 5.24, 36.37], [-8.55, 6.84, 35.23], [-8.2, 5.28, 33.7], [-8.51, 6.88, 32.32], [-8.18, 5.29, 30.87], [-8.49, 6.89, 29.43], [-8.19, 5.31, 27.93], [-8.57, 6.86, 26.48], [-9.13, 2.53, 36.37], [-9.44, 4.14, 35.23], [-9.09, 2.58, 33.7], [-9.4, 4.17, 32.32], [-9.07, 2.58, 30.89], [-9.4, 4.18, 29.45], [-9.08, 2.6, 28.13], [-9.49, 4.22, 26.57], [-5.47, 5.92, 36.37], [-5.68, 0.08, 35.23], [-5.43, 5.96, 33.7], [-5.64, 0.11, 32.32], [-5.44, 5.96, 30.89], [-5.67, 0.07, 29.37], [-5.45, 5.94, 27.89], [-5.73, 0.04, 26.4], [-6.36, 3.21, 36.37], [-6.67, 4.81, 35.23], [-6.32, 3.25, 33.7], [-6.63, 4.85, 32.32], [-6.32, 3.26, 30.87], [-6.64, 4.85, 29.37], [-6.28, 3.25, 27.92], [-6.67, 4.76, 26.42]], "largest_force_eV_per_A": 0.056}, "notes_on_the_results": {"warnings": ["The crystals have begun to react or mix, and the values include that. These atoms have lost at least half of their shortest bonds to their own crystal, and are bonded to the other: 1 O of ScNbO₄ (from Nb to W) and 1 W of WN (from N to O)."]}, "run_times": ["structure search with the learned potential PET-MAD and D3 (208 atoms): 358 s on 16 vCPUs (Intel Xeon).", "r²SCAN+rVV10 potentials and edges of a bulk crystal in our DFT code (12 atoms): 5 s on 16 vCPUs (AMD EPYC).", "HSE06 band edges of a bulk crystal in our DFT code (12 atoms): 7 s on 16 vCPUs (AMD EPYC).", "r²SCAN+rVV10 relaxation of a slab in our DFT code, 5 runs (88 to 208 atoms): 89 to 1,758 s each on 16 vCPUs (Intel Xeon).", "r²SCAN+rVV10 single point of a slab in our DFT code, 2 runs (208 atoms): 218 to 342 s each on 60 vCPUs (Intel Xeon).", "r²SCAN+rVV10 single point of a slab in our DFT code, 3 runs (88 to 120 atoms): 27 to 171 s each on 16 vCPUs (AMD EPYC, Intel Xeon)."]}